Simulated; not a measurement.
{"film": "amorphous In–W oxide (In:W = 14:1)", "defect": "one H in an oxygen vacancy", "series": "Single H atoms in oxygen vacancies in amorphous In–W oxide (In:W = 14:1), from site to site", "method": "Plane-wave PAW DFT in our DFT code, at the one k-point (¼, ¼, ¼) and at the film's own fixed lattice. r²SCAN found the structures, with the middle of a smooth cutoff at 330 eV in the searches and then at 540 eV. HSE06, DD-PBE0 and HISS are single points at those structures, at 510 eV. DD-PBE0 has 1/ε∞ = 0.24 of exact exchange, by the film's calculated ε∞, and HISS is a double range-separated hybrid. An even number of electrons was relaxed without spin, and then tested for a lower magnetic state in r²SCAN, but in the hybrids' single points only at saddles with a narrow gap, and where W has about a fifth or more of r²SCAN's highest filled level. \"HSE06, relaxed\" is no single point, but has each structure converged again in HSE06. At each charge DFT relaxed starting structures about the site, and for a full shell that stayed there a learned potential proposed more. The lowest form at the site was taken, which needn't be the lowest in the cell. Where hops were searched, it then settled, step by step, into any lower minimum that it reaches with its electrons kept, either over less than 0.2 eV or, if that minimum is no hop away, by a way no higher than its lowest hop. Values are for the settled form unless they say otherwise. No search was made for single electrons on one or two W ions, which r²SCAN may not hold. Only forms with the H on metal were searched, and a hydroxyl beside trapped electrons may lie lower, as one did by 1.1 eV in r²SCAN in a cell of amorphous SnO₂. Further electrons count as the defect's if a metal within 4.2 Å of the H has a good share of them, so their trap may be a new bond beside it. Some starts at −1 moved metals, an O or the H by 1 to 3 Å to make room for one, and how fast such a form arises is unknown. The learned potential followed up only the first round of those starts, and only where that gave a new or lower form. A hop moves an O or H by over 1.5 Å to another site, or changes what an H is bonded to. It keeps any trapped electrons at every minimum and saddle on its way, and in r²SCAN has a barrier back of at least 0.15 eV. Its barrier is r²SCAN's highest saddle over the start, with no zero-point energy or correction for images. Where it has several, those within 0.1 eV of that one were tested too, and some lower ones, as where its prefactor is large. Its rate adds the waiting time over any of them that lengthens the wait by a quarter or more in some method. An untested one may still be the slowest. A rate is along that one way, and counts no time in any minimum but the start. A hop's end may fall further. A single hop may be undone, so these aren't the activation energies of diffusion. Climbing-image nudged elastic bands (NEBs) ran towards the likeliest neighbouring minima. A saddle was sought at each hump, and any that converged was relaxed down both sides, until saddles, or NEBs with no hump, joined the two ends, or a few rounds had run. The lowest hops found are given, with each sort of end in turn. Rates are from harmonic transition-state theory with quantum modes and no thermal expansion, times Skodje and Truhlar's tunnelling factor for a parabolic barrier. A prefactor is one saddle's rate divided by exp(−barrier/kT), so it includes the zero-point energy, which the barrier leaves out. Every method's rate has r²SCAN's prefactor, in which any other mode within 15 cm⁻¹ of zero counts as 15. The modes are the whole cell's, at the lower cutoff. Structures and charges are r²SCAN's. A metal counts as bonded to O and to H within 2.65 and 2.45 Å for In and 2.55 and 2.25 Å for W. A bond to O is broken or made if it passes that by 0.15 Å on both sides. Coordinates are in Å from the O, the vacant site, the H or the middle of two H.", "film's_making": "The film is modelled by 6 cubic and periodic cells of 156 atoms, with no surface and no hydrogen of their own. They're fully oxidised (In at +3, W at +6), so no cation dopes them, and they have no carriers. A learned potential cooled each from a melt, at 30 K/ps from 1,900 to 700 K, at no pressure. Its cations began mixed at random, and cells so small can't show whether they would separate. 1 more of this film's cells was dropped for beginning to crystallise. r²SCAN relaxed the cells to zero pressure, though a cube keeps a shear stress, mostly of 1 to 2 GPa, and aged them: it put a vacancy (neutral, and +2) or a proton at each O, or a hydride beside each metal atom, relaxed, undid that and relaxed again, and kept forms that were over 0.04 eV lower with no O–O or metal–metal bond. A wider search can still find lower ones. A sputtered or ALD film isn't made so, and its structure may differ.", "known_errors": "A random sample of defects was repeated, across some tens of amorphous oxides of In or Sn with various other cations. At the same structures, 55 r²SCAN barriers differed in VASP by 0.04 eV (root mean square; 5% of their mean). Against the RPA at the same structures, 227 barriers differed by 14% of their mean in r²SCAN, 8% in HSE06, 7% in DD-PBE0 and 18% in HISS (root mean squares). On average r²SCAN's were 7% lower, and HISS's 7% higher. The following tests are of the same methods in amorphous In–Ga–Zn oxides, and not in this film. At 34 sites r²SCAN's search was repeated with twice the effort and another seed. Of their 50 lowest barriers, 37 stayed within 0.05 eV. The rest moved by a median of 24%, and three several-fold, mostly as the defect began in another form. At the full cutoff and with opposite finite differences, 12 hops' r²SCAN prefactors moved by 0.08 of a decade (root mean square; 20%), but the harmonic approximation itself wasn't tested. Converged again in cells eight times as large, in r²SCAN at the lower cutoff, 61 barriers moved by 0.10 eV (root mean square; 12% of their mean), and most where the defect rearranges the film widely. Nine more had saddles whose filled level lay over r²SCAN's conduction edge or within 0.3 eV of it, and at least four of those ionised. Even with their electrons kept at the defect, the nine fell by 25% on average (17% in HSE06 at those structures), and two by over 75%.", "lab_check": "Nothing that this method gives for defects in this film has been checked against measurements. Against six measured amorphous oxides with Sn or Mg, HSE06's gaps were on average 31% too narrow, and HISS's and DD-PBE0's 12 and 15% off (root mean squares). What follows is of the same method in oxides of In, Ga and Zn alone. We found no measured barrier or rate that is known to be this defect's, so these values are unchecked. Models of films' anneals and transistors' drift that were built on like calculations have missed their tests against measurements.", "cell": {"atoms": "In56 W4 O96", "side_Å": 12.7, "film's_density_g/cm³": 7.04}, "site": "cell 4, site 150 (In4), an O that was chosen at random, apart from its cell's others", "charges": [{"charge": "+1", "start": {"vacant_O_site_in_the_perfect_film": {"its_metals_(and_how_many_O_each_has)": "In at 2.12 Å (5 O), In at 2.19 Å (5 O), In at 2.28 Å (6 O), In at 2.33 Å (6 O)", "Bader_charge_e": -1.27, "electron's_potential_energy_over_the_mean_at_O_eV": -0.2}, "hydrogen_is": "H on metal", "hydrogen": [{"nearest_O_Å": 2.391, "its_metals": "In at 1.88 Å (5 O), In at 1.91 Å (5 O)", "Bader_charge_e": -0.44}]}, "search": "53 relaxations at neighbouring places, 25 NEBs and 27 saddles", "ionising": "It can give electrons to the conduction band, as it becomes a hydroxyl. In r²SCAN the lowest such way found has its top 1.13 eV over the start. That is only an upper bound, and has no rate, since the band lies well over its true edge at this k-point.", "hops": [{"hop": "H moves among the metals", "saddles_on_the_way": 3, "H_moves_Å": [3.17], "film's_change": {"furthest_move": "O by 1.90 Å", "move_over_0.5_Å": "9 O and 4 In", "bonds_broken": "12 In–O", "bonds_made": "9 In–O"}, "saddle": {"its_unstable_mode_moves_most": "H", "hydrogen": [{"nearest_O_Å": 2.385, "its_metals": "In at 1.98 Å (6 O), In at 2.36 Å (5 O)", "Bader_charge_e": -0.48}], "atoms_within_3.5_Å_of_the_moving_H_xyz": "H 0.00 0.00 0.00; In 1.63 0.76 0.84; In -1.62 -1.63 0.52; O 0.03 0.46 2.34; In -1.42 1.68 1.08; O -1.10 -1.47 -1.73; O 1.74 0.65 -1.77; In -0.23 0.21 -2.61; O 0.52 2.67 0.45; O -2.78 0.11 0.71; O 0.04 -3.01 0.66; In 0.51 -2.93 -1.35; O 3.19 -0.73 0.48; O -0.26 2.23 -2.47", "imaginary_wavenumber_cm⁻¹": 97}, "end": {"hydrogen_is": "H on metal", "hydrogen": [{"nearest_O_Å": 2.601, "its_metals": "In at 1.83 Å (5 O), In at 2.00 Å (5 O)", "Bader_charge_e": -0.45}]}, "end_over_the_start_eV": {"r²SCAN": -0.68, "HSE06": -0.68, "DD-PBE0": -0.68, "HISS": -0.69, "HSE06, relaxed": -0.71}, "barrier_eV": {"r²SCAN": 0.84, "HSE06": 0.92, "DD-PBE0": 0.91, "HISS": 1.08, "HSE06, relaxed": 0.86}, "barrier's_range_across_methods": {"eV": 0.24, "percent_of_their_mean": 26}, "zero-point_change_eV": -0.08, "rates": {"100 °C": {"prefactor_THz": 6200.0, "log10_of_the_rate_per_second": {"r²SCAN": 4.4, "HSE06": 3.4, "DD-PBE0": 3.5, "HISS": 1.2, "HSE06, relaxed": 4.1}, "range_in_decades": 3.2, "H's_rate_over_D's": 1.5}, "250 °C": {"prefactor_THz": 4500.0, "log10_of_the_rate_per_second": {"r²SCAN": 7.5, "HSE06": 6.8, "DD-PBE0": 6.9, "HISS": 5.3, "HSE06, relaxed": 7.3}, "range_in_decades": 2.3, "H's_rate_over_D's": 1.3}, "400 °C": {"prefactor_THz": 3900.0, "log10_of_the_rate_per_second": {"r²SCAN": 9.3, "HSE06": 8.7, "DD-PBE0": 8.8, "HISS": 7.5, "HSE06, relaxed": 9.1}, "range_in_decades": 1.8, "H's_rate_over_D's": 1.2}}, "notes": ["Its prefactor is unusually large, as the modes are much softer at the saddle. The harmonic rate may be too high, or another of its saddles may limit it."]}, {"hop": "H moves among the metals", "saddles_on_the_way": 2, "H_moves_Å": [3.18], "film's_change": {"furthest_move": "O by 1.88 Å", "move_over_0.5_Å": "9 O and 5 In", "bonds_broken": "11 In–O", "bonds_made": "9 In–O"}, "saddle": {"its_unstable_mode_moves_most": "H", "hydrogen": [{"nearest_O_Å": 2.153, "its_metals": "In at 1.76 Å (5 O), In at 2.23 Å (5 O), In at 2.32 Å (5 O)", "Bader_charge_e": -0.41}], "atoms_within_3.5_Å_of_the_moving_H_xyz": "H 0.00 0.00 0.00; In -1.27 0.24 -1.20; O 0.93 -0.46 1.89; In 1.45 1.39 0.97; In -0.89 -1.60 1.43; O 0.59 0.59 -2.33; O -2.25 0.11 1.10; O -1.13 -1.87 -1.70; O 0.54 2.75 -0.26; O 2.83 0.65 -0.68; O 0.08 1.98 2.51; O 0.60 -3.13 0.84; W 2.35 0.32 -2.44; In 2.37 -1.85 1.66; O -1.64 2.11 -2.18; O 2.21 -1.49 -2.23", "imaginary_wavenumber_cm⁻¹": 68}, "end": {"hydrogen_is": "H on metal", "hydrogen": [{"nearest_O_Å": 2.3, "its_metals": "In at 1.80 Å (5 O), In at 2.09 Å (6 O), In at 2.43 Å (5 O)", "Bader_charge_e": -0.4}]}, "end_over_the_start_eV": {"r²SCAN": 0.31, "HSE06": 0.27, "DD-PBE0": 0.26, "HISS": 0.3, "HSE06, relaxed": 0.24}, "barrier_eV": {"r²SCAN": 1.03, "HSE06": 0.97, "DD-PBE0": 0.97, "HISS": 1.0, "HSE06, relaxed": 0.92}, "barrier's_range_across_methods": {"eV": 0.11, "percent_of_their_mean": 11}, "zero-point_change_eV": 0.01, "rates": {"100 °C": {"prefactor_THz": 10.0, "log10_of_the_rate_per_second": {"r²SCAN": -0.9, "HSE06": -0.1, "DD-PBE0": -0.1, "HISS": -0.5, "HSE06, relaxed": 0.6}, "range_in_decades": 1.5, "H's_rate_over_D's": 1.0}, "250 °C": {"prefactor_THz": 12.0, "log10_of_the_rate_per_second": {"r²SCAN": 3.2, "HSE06": 3.8, "DD-PBE0": 3.8, "HISS": 3.4, "HSE06, relaxed": 4.2}, "range_in_decades": 1.1, "H's_rate_over_D's": 1.0}, "400 °C": {"prefactor_THz": 14.0, "log10_of_the_rate_per_second": {"r²SCAN": 5.4, "HSE06": 5.9, "DD-PBE0": 5.9, "HISS": 5.6, "HSE06, relaxed": 6.2}, "range_in_decades": 0.8, "H's_rate_over_D's": 1.0}}}, {"hop": "from H on metal to a hydroxyl", "saddles_on_the_way": 3, "H_moves_Å": [2.84], "film's_change": {"furthest_move": "O by 1.32 Å", "move_over_0.5_Å": "11 O and 5 In", "bonds_broken": "11 In–O", "bonds_made": "11 In–O"}, "saddle": {"its_unstable_mode_moves_most": "H", "hydrogen": [{"nearest_O_Å": 1.423, "next_O_Å": 2.43, "between_those_O_Å": 2.94, "nearest_O's_metals": "In at 2.10 Å (5 O), In at 2.18 Å (5 O), In at 2.33 Å (6 O)", "its_metals": "In at 1.91 Å (5 O)", "Bader_charge_e": -0.01}], "atoms_within_3.5_Å_of_the_moving_H_xyz": "H 0.00 0.00 0.00; O -1.09 0.76 -0.52; In 1.38 -1.26 -0.37; O 1.60 1.83 0.03; In -2.38 -0.83 -0.06; In 0.18 2.22 1.47; In -0.69 0.50 -2.64; O 0.65 -1.12 -2.47; O -0.14 -3.18 -0.16; O -2.90 0.62 1.37; O -2.00 -1.54 -2.09; O 3.44 -0.03 0.05", "imaginary_wavenumber_cm⁻¹": 1187}, "end": {"hydrogen_is": "a hydroxyl", "hydrogen": [{"nearest_O_Å": 0.974, "next_O_Å": 2.12, "between_those_O_Å": 3.07, "nearest_O's_metals": "In at 2.16 Å (5 O), In at 2.21 Å (6 O), In at 2.29 Å (6 O)", "Bader_charge_e": 0.6}], "trapped_electrons": {"of_the_highest_filled_level": "In with 4 O has 30% (and gains 0.83 e), In with 5 O has 6% (and gains 0.12 e)", "closest_of_those_metals": "In–In at 3.25 Å, against 3.53 in the perfect film"}}, "end_over_the_start_eV": {"r²SCAN": 0.27, "HSE06": 0.25, "DD-PBE0": 0.25, "HISS": 0.48, "HSE06, relaxed": 0.22}, "barrier_eV": {"r²SCAN": 1.25, "HSE06": 1.31, "DD-PBE0": 1.31, "HISS": 1.57, "HSE06, relaxed": 1.29}, "barrier's_range_across_methods": {"eV": 0.32, "percent_of_their_mean": 24}, "zero-point_change_eV": -0.08, "rates": {"100 °C": {"prefactor_THz": 2300.0, "log10_of_the_rate_per_second": {"r²SCAN": -1.5, "HSE06": -2.3, "DD-PBE0": -2.3, "HISS": -5.8, "HSE06, relaxed": -2.1}, "range_in_decades": 4.3, "H's_rate_over_D's": 3.7}, "250 °C": {"prefactor_THz": 850.0, "log10_of_the_rate_per_second": {"r²SCAN": 2.9, "HSE06": 2.3, "DD-PBE0": 2.3, "HISS": -0.1, "HSE06, relaxed": 2.5}, "range_in_decades": 3.1, "H's_rate_over_D's": 2.2}, "400 °C": {"prefactor_THz": 580.0, "log10_of_the_rate_per_second": {"r²SCAN": 5.4, "HSE06": 5.0, "DD-PBE0": 5.0, "HISS": 3.0, "HSE06, relaxed": 5.1}, "range_in_decades": 2.4, "H's_rate_over_D's": 1.8}}}]}], "note_on_the_runs": "A run of rough relaxations has up to four, with the time of all and the steps of the longest.", "run_times": ["rough r²SCAN relaxations of a search, in our DFT code, 18 runs (156 atoms): 415 to 4,226 s each on 4 vCPUs (AMD EPYC, Intel Xeon).", "rough r²SCAN bands, with their saddles and descents, in our DFT code, 25 runs (156 atoms): 186 to 11,588 s each on 4 vCPUs (AMD EPYC, Intel Xeon).", "r²SCAN saddle search and single point, in our DFT code, 4 runs (156 atoms): 476 to 615 s each on 8 vCPUs (Intel Xeon).", "single points in HSE06, DD-PBE0, HISS, with the search for lower states, in our DFT code, 6 runs (156 atoms): 42 to 122 s each on one H100.", "HSE06 saddle search and single point, in our DFT code, 3 runs (156 atoms): 30 to 36 s each on one H100.", "r²SCAN relaxation and single point, in our DFT code, 3 runs (156 atoms): 423 to 590 s each on 8 vCPUs (Intel Xeon).", "HSE06 relaxation and single point, in our DFT code, 3 runs (156 atoms): 23 to 27 s each on one H100.", "the whole cell's rough r²SCAN force constants, by finite differences, in our DFT code, 5 runs (156 atoms): 158 to 229 s each on one H100.", "single points in r²SCAN, HSE06, DD-PBE0, HISS, with the search for lower states, in our DFT code, 2 runs (156 atoms): 51 to 64 s each on one H100."]}